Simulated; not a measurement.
{"formula": "CmAt2", "space_group": "R3m", "property": "magnetic ground state among collinear orders", "method": {"name": "r²SCAN+rVV10", "program": "dft", "known_error": "On compounds of Ce, Yb and the actinides in our tests, it told rightly whether a magnet has a net moment or is an antiferromagnet in 29 of 41, and gave moments to 30 of 43 that have no magnetic order."}, "notes": ["The moments are spins alone, and a site's is that within a sphere whose radius is about 0.4 of its atom's shortest bond.", "The values with spin–orbit coupling rest on a further run, with no atom moved and the spins started along c. All the others leave it out.", "Nearly all the compounds of At and Cm from which the hull is built are copies of like elements' compounds, so a missing competing phase is likelier than usual.", "Spin–orbit coupling, left out unless a result names it, is strong in At. In our r²SCAN tests it raised four astatides' formation energies by 0.2 eV per At atom, lowered KAtF₄'s by as much, and narrowed the astatides' gaps by up to 0.9 eV."], "caution": "Some of these results are doubtful; see the notes after them.", "structure": {"cell": {"a": 4.175, "c": 23.573}, "sites": [["Cm", "3a", 0, 0, 0], ["At", "3a", 0, 0, 0.2409], ["At", "3a", 0, 0, 0.4259]], "relaxed_in": "r²SCAN+rVV10", "starting_structure": "a guess, made by putting other elements into another crystal's structure, with its cell estimated from like compounds, by learned potentials and a fit to DFT's volumes"}, "values": {"magnetic_order": "ferromagnetic", "kind_of_order_is_decided_in_this_method": false, "net_moment_μB_per_formula_unit": 8.0, "magnetisation_T": 0.79, "site_moments_μB": {"Cm": 7.27}, "with_spin_orbit": {"sizes_of_spin_moments_μB": {"Cm": 7.12}, "net_spin_moment_μB_per_formula_unit": 7.85}, "without_it_on_the_same_k_points": {"sizes_of_spin_moments_μB": {"Cm": 7.27}, "net_spin_moment_μB_per_formula_unit": 8.0}, "list_of_orders": [{"order": "parallel spins", "energy_meV_per_magnetic_atom": 0}, {"order": "spins opposed in none of the Cm–Cm pairs at 4.17 Å, none at 7.23 Å and all at 8.22 Å", "energy_meV_per_magnetic_atom": 1.0}, {"order": "spins opposed in 1/3 of the Cm–Cm pairs at 4.17 Å, 2/3 at 7.23 Å and 1/6 at 8.22 Å", "energy_meV_per_magnetic_atom": 49}, {"order": "spins opposed in 2/3 of the Cm–Cm pairs at 4.17 Å, 1/3 at 7.23 Å and 1/3 at 8.22 Å", "energy_meV_per_magnetic_atom": 116}]}, "ground_state": {"method": "r²SCAN+rVV10", "program": "dft", "energy_above_hull_meV_per_atom": 0}, "notes_on_the_results": {"notes": ["By their coarse meshes of k-points, the list's energies can be several meV off.", "The magnetic order is undecided, since the lowest states are too close to rank with confidence. One of them has opposed spins and no net moment, and the values are for another.", "This is the lowest state found from six collinear starts. The list's distances and energies, per Cm, are from rougher runs with fewer k-points, on the structure relaxed from parallel spins. With the two compared states relaxed and with the full k-points, the best other state lies 1.0 meV per Cm higher. The gap depends on the order: in r²SCAN+rVV10 and on the same k-points, another state, with opposed spins and no net moment, has a gap that is 0.24 eV wider. In the rougher runs, an opposed order at +1.0 meV per Cm has a gap in r²SCAN+rVV10 that is 0.34 eV wider than parallel spins'. The list leaves out further states, from +118 up.", "In r²SCAN+rVV10, a gap as narrow as this crystal's is often half the real one, or less."]}}